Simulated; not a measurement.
{"series": "Co clusters on bare NiSi(010), in the setting Pnma, whose b is the shortest axis", "what_changes": "the number of atoms", "about": "These values are gathered from the members' own records, and the series may have further members that aren't given here. A pair of members is compared in the methods that have both. The methods disagree on it if two put it in opposite orders, each by more than any stated margin, and it's otherwise too close to tell if one is within that margin. Signs are counted likewise. A percentage is null where the mean size is within the margin. Agreement between methods doesn't show that they're right.", "quantities": [{"quantity": "energy per atom over the bulk metal, in eV", "methods_and_checks": ["Slab DFT in our DFT code, on the lowest flat and heaped clusters that a search with learned potentials and DFT found. Each semilocal method relaxed those, and any hybrid's or VASP's values are single points. A positive binding is a gain. One that breaks or much stretches a bond of the slab counts as reacted, and is used only where no other was found, or where most clusters react. A cluster is heaped if an atom sits on top of others, or stands over 1.2 Å above one and clearly further from the slab, so an upright one counts. Any other is called flat, and can be tilted, puckered or even three-dimensional. Either may be a saddle. This method missed our own marks against measurements. In r²SCAN+rVV10, dimers' binding on metals had a median error of 47% (0.09 eV; always guessing the measured median gives 34%), too strong in 6 of 14, with the right sign in 10 of 11 changes over 0.1 eV. Lone atoms' binding, nearly all on metals, had a median error of 26% (0.53 eV; always guessing the measured median gives 15%), too strong in 21 of 26, with the right sign in 48 of 62 changes over 0.1 eV. Whether the flat cluster of six is the lower gave the observed wetting in 50 of 59 pairs, and wrongly said 'wets' in 9 and 'does not wet' in 0, while guessing that metals alone are wetted gets 50. No nitride, silica or passivated face was among these. The search can miss a form's lowest cluster, and the slab, its mesh or a sheet's cell can be too small. A search of twice the effort from another seed, on 25 random pairs whose surface mostly stays intact, ended over 0.1 eV lower for 8 of 129 structures and as much higher for 1 (by at most 1.2 eV, or 11% of that one's binding against free atoms). It found 6 forms that the first hadn't, and missed 3. With a denser mesh (and a metal one layer thicker) or a wider sheet, the binding per atom of 12 clusters of four against free atoms moved by at most 0.09 eV (2%). Heaped less flat moved by at most 0.11 eV (10% of its mean size), but for one case whose new search missed the lowest heap, by 2.0 eV."], "members": [{"member": "2 atoms", "note": "The surface reacts, and a lower structure may well have been missed.", "r²SCAN+rVV10": -0.12, "RPBE": -0.26}, {"member": "3 atoms", "note": "The surface reacts, and a lower structure may well have been missed.", "r²SCAN+rVV10": -0.19, "RPBE": -0.33}], "agreement": {"margin": 0.04, "RPBE against r²SCAN+rVV10": {"on_each_member's_sign": {"agree": 2, "disagree": 0}, "on_each_pair's_order": {"agree": 1, "disagree": 0}, "mean_difference": -0.14, "mean_absolute_difference_as_percent_of_the_mean_size": 90.3, "mean_absolute_difference_in_changes_between_members_as_percent_of_their_mean_size": 0.0}}}]}